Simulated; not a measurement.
{"formula": "Sr3Al4O9", "space_group": "P-1", "property": "phonon spectrum", "method": {"name": "harmonic phonons by finite displacements in r²SCAN", "program": "The DFT code for the forces and phonopy 4.13 for the interpolation, with our own scripts for the force constants and sums", "known_error": "In our tests of r²SCAN on insulators without moments, the highest optical frequency at Γ, without any longitudinal shift, was typically 1.3% from the measured one (91 crystals) and the entropy at 298 K 1.2% (62), with nine in ten within about 6 and 4%, but one soft polar mode was 30% too low."}, "notes": ["The force constants are from frozen waves at 8 distinct wavevectors, on a superlattice that is at least 13 Å across.", "The LO–TO splitting is from Born charges and ε∞ found by perturbation theory with r²SCAN.", "The optical frequencies at Γ are without the shift of the longitudinal modes.", "The sums over the modes are given whether or not the crystal survives to each temperature, and leave out anharmonicity and thermal expansion.", "An instability between the calculated wavevectors could be missed, as could a weak one to a uniform strain.", "The Debye temperature is that of a Debye spectrum with the same mean frequency, and can lie far from the usual one, which rests on the sound waves.", "The dispersion's lines are in the reciprocal axes of the conventional cell, and run from Γ up to the wave that doubles the primitive cell. A point with * is interpolated, which is least sure for the lowest branches, and can make a real mode imaginary. At ζ = 0 the longitudinal modes have their shift for that direction. Only the lowest and the highest modes are listed, and … stands for the rest.", "Wavevectors q are in the reciprocal axes of the conventional cell.", "The remaining notes are on the crystal's structure and ground state.", "The gap in r²SCAN is typically 20 to 30% too narrow, by our tests."], "structure": {"cell": {"a": 6.631, "b": 7.902, "c": 9.542, "alpha": 84.87, "beta": 73.1, "gamma": 73.84}, "sites": [["Sr", "2i", 0.0526, 0.0564, 0.1901], ["Sr", "2i", 0.1812, 0.5686, 0.1693], ["Sr", "2i", 0.3081, 0.2129, 0.4568], ["Al", "2i", 0.2556, 0.7386, 0.4395], ["Al", "2i", 0.3306, 0.5546, 0.7354], ["Al", "2i", 0.3986, 0.1757, 0.8008], ["Al", "2i", 0.4335, 0.8121, 0.9189], ["O", "2i", 0.0265, 0.8097, 0.3748], ["O", "2i", 0.2056, 0.7211, 0.6301], ["O", "2i", 0.2137, 0.3771, 0.7786], ["O", "2i", 0.2586, 0.0194, 0.8881], ["O", "2i", 0.297, 0.6557, 0.901], ["O", "2i", 0.3024, 0.2384, 0.1959], ["O", "2i", 0.3904, 0.5237, 0.3621], ["O", "2i", 0.4152, 0.8036, 0.1064], ["O", "2i", 0.4347, 0.8818, 0.3816]], "relaxed_in": "r²SCAN", "starting_structure": "a guess, made by putting other elements into another crystal's structure, and relaxing or resizing it with learned potentials"}, "values": {"has_imaginary_modes": false, "highest_frequency_cm-1": 909, "optical_frequencies_at_gamma_cm-1": [70, 84, 87, 87, 97, 98, 104, 114, 115, 118, 126, 127, 137, 141, 143, 144, 148, 153, 157, 168, 169, 191, 194, 203, 207, 220, 223, 226, 233, 239, 241, 247, 255, 257, 264, 268, 284, 291, 298, 312, 312, 324, 330, 333, 336, 338, 353, 362, 367, 380, 381, 387, 399, 416, 417, 423, 445, 446, 467, 470, 495, 534, 547, 553, 558, 584, 603, 606, 630, 635, 636, 645, 672, 690, 695, 702, 705, 760, 764, 771, 772, 775, 783, 788, 795, 799, 817, 827, 834, 858, 861, 864, 882], "highest_longitudinal_frequency_at_gamma_cm-1": 909, "frequencies_at_zone_boundary_cm-1": {"q = (1/2, 0, 0)": [43, 68, 80, 82, 86, 88, 92, 100, 110, 116, 117, 122, 126, 128, 129, 132, 138, 146, 148, 159, 160, 163, 173, 175, 185, 193, 199, 208, 209, 211, 224, 228, 235, 243, 254, 256, 262, 270, 274, 282, 292, 299, 315, 315, 319, 320, 330, 343, 344, 352, 354, 370, 374, 378, 389, 396, 410, 412, 423, 450, 451, 473, 477, 490, 533, 547, 552, 561, 584, 604, 610, 634, 634, 638, 646, 665, 700, 703, 708, 717, 759, 769, 770, 775, 783, 783, 796, 804, 812, 824, 832, 853, 855, 873, 873, 881], "q = (0, 1/2, 1/2)": [51, 64, 68, 82, 90, 94, 95, 97, 104, 107, 111, 114, 124, 125, 134, 137, 137, 146, 146, 151, 153, 157, 173, 175, 185, 195, 199, 202, 206, 215, 226, 230, 241, 246, 259, 260, 262, 274, 280, 284, 292, 299, 305, 317, 319, 326, 333, 336, 347, 355, 356, 361, 371, 386, 394, 399, 410, 412, 439, 443, 458, 475, 478, 482, 536, 547, 560, 565, 588, 601, 605, 622, 647, 648, 662, 675, 689, 690, 706, 706, 761, 764, 773, 780, 780, 785, 786, 798, 807, 829, 839, 846, 851, 867, 875, 894], "q = (0, 0, 1/2)": [52, 54, 54, 61, 77, 87, 101, 104, 106, 107, 113, 117, 118, 123, 130, 133, 137, 139, 141, 148, 153, 158, 174, 174, 184, 190, 199, 209, 220, 222, 228, 231, 233, 236, 243, 252, 267, 267, 284, 289, 291, 296, 308, 310, 329, 329, 333, 340, 348, 353, 360, 367, 376, 388, 394, 398, 414, 430, 434, 444, 454, 462, 481, 492, 533, 544, 562, 566, 589, 598, 612, 626, 627, 648, 666, 667, 686, 692, 706, 714, 760, 765, 771, 772, 774, 777, 789, 796, 812, 824, 834, 853, 859, 862, 889, 895], "q = (0, 1/2, 0)": [56, 59, 62, 67, 70, 84, 99, 104, 108, 110, 110, 119, 122, 125, 130, 133, 137, 142, 147, 151, 160, 161, 169, 173, 185, 186, 198, 198, 219, 223, 225, 226, 239, 251, 255, 264, 267, 276, 279, 282, 298, 299, 307, 311, 320, 324, 332, 338, 345, 349, 360, 363, 373, 386, 392, 404, 415, 422, 432, 438, 450, 471, 483, 487, 531, 545, 559, 560, 585, 595, 623, 632, 646, 653, 665, 665, 680, 694, 700, 704, 761, 764, 778, 779, 781, 785, 793, 796, 820, 823, 831, 836, 863, 867, 872, 890], "q = (1/2, 1/2, 1/2)": [58, 77, 88, 89, 95, 97, 101, 104, 109, 114, 116, 120, 126, 127, 129, 140, 143, 150, 151, 153, 159, 159, 167, 170, 185, 192, 199, 203, 206, 215, 219, 229, 245, 246, 250, 254, 262, 271, 271, 277, 288, 300, 305, 308, 320, 322, 329, 336, 346, 352, 362, 370, 375, 381, 391, 403, 416, 416, 431, 442, 444, 471, 473, 479, 535, 542, 552, 562, 583, 607, 612, 619, 642, 648, 667, 674, 694, 699, 711, 713, 764, 764, 770, 783, 784, 787, 789, 801, 812, 825, 831, 837, 849, 871, 873, 892], "q = (1/2, 1/2, 0)": [64, 80, 80, 86, 92, 92, 95, 105, 110, 112, 116, 120, 127, 128, 136, 139, 141, 143, 148, 151, 160, 162, 163, 177, 188, 188, 194, 199, 211, 215, 218, 224, 242, 244, 258, 260, 264, 270, 278, 279, 297, 299, 306, 312, 313, 319, 321, 343, 350, 353, 360, 368, 372, 382, 396, 398, 407, 414, 435, 442, 450, 462, 479, 480, 533, 542, 551, 555, 590, 593, 623, 630, 637, 657, 660, 666, 699, 702, 708, 708, 755, 763, 774, 777, 788, 789, 798, 804, 816, 826, 837, 837, 848, 863, 876, 882], "q = (1/2, 0, 1/2)": [71, 72, 75, 82, 93, 95, 102, 103, 110, 114, 118, 119, 120, 124, 131, 134, 141, 147, 150, 150, 156, 160, 173, 175, 181, 193, 200, 206, 209, 217, 223, 224, 234, 247, 250, 253, 256, 266, 272, 292, 296, 301, 304, 312, 320, 326, 331, 335, 343, 353, 361, 362, 374, 382, 387, 401, 418, 426, 428, 446, 448, 458, 470, 496, 532, 544, 559, 564, 585, 599, 616, 620, 632, 644, 664, 664, 696, 701, 701, 710, 763, 767, 770, 774, 775, 789, 804, 808, 808, 822, 839, 841, 861, 868, 871, 888]}, "dispersion_cm-1": {"(ζ, 0, 0)": {"ζ = 0": [0, 0, 0, 70, 84, 87, 90, 97, 100, 107, 114, 117, 118, 126, 129, 137, 141, "…", 851, 861, 864, 881, 883], "ζ = 1/4*": [29, 45, 71, 81, 88, 90, 92, 98, 100, 107, 114, 119, 120, 124, 129, "…", 852, 859, 864, 878, 883], "ζ = 1/2": [43, 68, 80, 82, 86, 88, 92, 100, 110, 116, 117, 122, 126, 128, 129, "…", 853, 855, 873, 873, 881]}, "(0, ζ, 0)": {"ζ = 0": [0, 0, 0, 70, 84, 87, 87, 97, 98, 105, 114, 118, 120, 126, 127, 137, 142, "…", 856, 861, 864, 865, 894], "ζ = 1/4*": [31, 37, 66, 70, 78, 84, 87, 97, 100, 109, 112, 114, 123, 125, 129, "…", 846, 862, 866, 869, 892], "ζ = 1/2": [56, 59, 62, 67, 70, 84, 99, 104, 108, 110, 110, 119, 122, 125, 130, "…", 836, 863, 867, 872, 890]}, "(0, 0, ζ)": {"ζ = 0": [0, 0, 0, 70, 84, 87, 88, 97, 98, 107, 114, 116, 118, 126, 132, 137, 141, "…", 852, 861, 864, 880, 901], "ζ = 1/4*": [29, 30, 57, 68, 78, 83, 87, 98, 104, 109, 115, 116, 118, 126, 130, "…", 853, 860, 863, 884, 899], "ζ = 1/2": [53, 53, 54, 61, 77, 87, 101, 104, 106, 107, 113, 117, 118, 123, 131, "…", 853, 859, 862, 889, 895]}}, "density_of_states": {"bin_width_cm-1": 50, "percent_of_modes": [1, 7, 13, 8, 8, 8, 8, 7, 5, 4, 2, 4, 4, 4, 3, 8, 5, 4, 0]}, "mean_frequency_cm-1": 404, "mean_frequency_by_element_cm-1": {"Sr": 138, "Al": 485, "O": 457}, "debye_temperature_of_the_mean_frequency_K": 775, "widest_gap_cm-1": 37, "branch_groups": [{"branches": 64, "range_cm-1": [0, 498], "kinetic_energy_percent": {"O": 52, "Sr": 28, "Al": 20}}, {"branches": 4, "range_cm-1": [531, 569], "kinetic_energy_percent": {"O": 72, "Al": 28}}, {"branches": 12, "range_cm-1": [583, 718], "kinetic_energy_percent": {"O": 55, "Al": 45}}, {"branches": 16, "range_cm-1": [755, 909], "kinetic_energy_percent": {"O": 70, "Al": 30}}], "zero_point_energy_meV_per_atom": 75.1, "vibrational_free_energy_meV_per_atom": {"50 K": 75, "100 K": 73, "200 K": 64, "298 K": 49, "600 K": -34, "1000 K": -197}, "vibrational_entropy_J_per_K_mol_atoms": {"50 K": 1.3, "100 K": 4.9, "200 K": 12.3, "298 K": 18.7, "600 K": 33.0, "1000 K": 45.0}, "isochoric_heat_capacity_J_per_K_mol_atoms": {"50 K": 3.0, "100 K": 7.6, "200 K": 14.0, "298 K": 17.9, "600 K": 22.6, "1000 K": 24.0}, "isochoric_specific_heat_at_298_K_J_per_g_K": 0.556, "mean_on_site_force_constant_N_per_m": {"Sr": 121, "Al": 465, "O": 250}, "rms_displacement_along_one_axis_at_298_K_Å": {"Sr": 0.087, "Al": 0.075, "O": 0.096}, "rms_displacement_along_one_axis_at_0_K_Å": {"Sr": 0.041, "Al": 0.044, "O": 0.059}, "rms_displacement_by_axis_at_298_K_Å": {"Sr": {"a": 0.086, "b": 0.087, "c": 0.087}, "Al": {"a": 0.077, "b": 0.073, "c": 0.074}, "O": {"a": 0.099, "b": 0.094, "c": 0.096}}}, "ground_state": {"method": "r²SCAN", "program": "dft", "energy_above_hull_meV_per_atom": 0, "magnetic_order": "none"}, "notes_on_the_results": {"notes": ["The zone's boundary is listed only where a wave doubles the cell. The softest mode there has 50% of its kinetic energy on Sr, 29% on O and 21% on Al. O moves furthest."]}, "run_times": {"this_property": ["r²SCAN single point, 433 runs: from 11 s (32 atoms, 32 k-points) to 64 s (64 atoms, 16 k-points) on 16 vCPUs, summing to 3.3 h.", "r²SCAN DFPT permittivity and Born charges with their ground state (32 atoms, 24 k-points, further k-points of its own for the field's response): 30 s on 16 vCPUs (AMD EPYC).", "phonopy, phonon spectrum and thermal properties from given force constants (32 atoms): 40 s on 4 vCPUs (Intel Xeon).", "phonopy, phonon density of states from given force constants (32 atoms): 11 s on 4 vCPUs (Intel Xeon).", "phonopy, phonon dispersion from given force constants (32 atoms): 2 s on 4 vCPUs (Intel Xeon).", "Together these used 52 vCPU-hours."]}}